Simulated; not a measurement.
{"series": "Sn clusters on α-cristobalite SiO₂(101) with 4.9 single silanols per nm²", "what_changes": "the number of atoms", "about": "These values are gathered from the members' own records, and the series may have further members that aren't given here. A pair of members is compared in the methods that have both. The methods disagree on it if two put it in opposite orders, each by more than any stated margin, and it's otherwise too close to tell if one is within that margin. Signs are counted likewise. A percentage is null where the mean size is within the margin. Agreement between methods doesn't show that they're right.", "quantities": [{"quantity": "heaped less flat, for the whole cluster (positive if flat is lower), in eV", "methods_and_checks": ["Slab DFT in our DFT code, on the lowest flat and heaped clusters that a search with learned potentials and DFT found. Each semilocal method relaxed those, and any hybrid's or VASP's values are single points. A positive binding is a gain. One that breaks or much stretches a bond of the slab counts as reacted, and is used only where no other was found, or where most clusters react. A cluster is heaped if an atom sits on top of others, or stands over 1.2 Å above one and clearly further from the slab, so an upright one counts. Any other is called flat, and can be tilted, puckered or even three-dimensional. Either may be a saddle. This method missed our own marks against measurements. In r²SCAN+rVV10, dimers' binding on metals had a median error of 47% (0.09 eV; always guessing the measured median gives 34%), too strong in 6 of 14, with the right sign in 10 of 11 changes over 0.1 eV. Lone atoms' binding, nearly all on metals, had a median error of 26% (0.53 eV; always guessing the measured median gives 15%), too strong in 21 of 26, with the right sign in 48 of 62 changes over 0.1 eV. Whether the flat cluster of six is the lower gave the observed wetting in 50 of 59 pairs, and wrongly said 'wets' in 9 and 'does not wet' in 0, while guessing that metals alone are wetted gets 50. No nitride, silica or passivated face was among these. The search can miss a form's lowest cluster, and the slab, its mesh or a sheet's cell can be too small. A search of twice the effort from another seed, on 25 random pairs whose surface mostly stays intact, ended over 0.1 eV lower for 8 of 129 structures and as much higher for 1 (by at most 1.2 eV, or 11% of that one's binding against free atoms). It found 6 forms that the first hadn't, and missed 3. With a denser mesh (and a metal one layer thicker) or a wider sheet, the binding per atom of 12 clusters of four against free atoms moved by at most 0.09 eV (2%). Heaped less flat moved by at most 0.11 eV (10% of its mean size), but for one case whose new search missed the lowest heap, by 2.0 eV."], "members": [{"member": "2 atoms", "note": "Its own record lists doubts.", "r²SCAN+rVV10": 0.13, "PBEsol": 0.01, "rev-vdW-DF2": 0.09, "HSE06+D3(BJ)": 0.17}, {"member": "3 atoms", "note": "Its flat form's atoms differ in height by 1.4 Å, so that form isn't a level layer. Its own record lists doubts.", "r²SCAN+rVV10": 0.08, "PBEsol": -0.01, "rev-vdW-DF2": 0.07}, {"member": "4 atoms", "note": "Its own record lists doubts.", "r²SCAN+rVV10": 0.07, "PBEsol": -0.08, "rev-vdW-DF2": 0.03, "HSE06+D3(BJ)": 0.14}, {"member": "5 atoms", "note": "Its flat form's atoms differ in height by 1.9 Å, so that form isn't a level layer. Its own record lists doubts.", "r²SCAN+rVV10": -0.48, "PBEsol": -0.55, "rev-vdW-DF2": -0.42}, {"member": "6 atoms", "note": "Its flat form's atoms differ in height by 1.8 Å, so that form isn't a level layer. Its own record lists doubts.", "r²SCAN+rVV10": -1.41, "PBEsol": -1.5, "rev-vdW-DF2": -1.33, "HSE06+D3(BJ)": -1.32}], "agreement": {"margin": 0.05, "all methods": {"on_each_member's_sign": {"agree": 2, "disagree": 1, "too_close_to_tell": 2}, "on_each_pair's_order": {"agree": 7, "disagree": 0, "too_close_to_tell": 3}}, "PBEsol against r²SCAN+rVV10": {"on_each_member's_sign": {"agree": 2, "disagree": 1, "too_close_to_tell": 2}, "on_each_pair's_order": {"agree": 8, "disagree": 0, "too_close_to_tell": 2}, "mean_difference": -0.104, "mean_absolute_difference_as_percent_of_the_mean_size": 24.0, "mean_absolute_difference_in_changes_between_members_as_percent_of_their_mean_size": 5.2}, "rev-vdW-DF2 against r²SCAN+rVV10": {"on_each_member's_sign": {"agree": 4, "disagree": 0, "too_close_to_tell": 1}, "on_each_pair's_order": {"agree": 8, "disagree": 0, "too_close_to_tell": 2}, "mean_difference": 0.01, "mean_absolute_difference_as_percent_of_the_mean_size": 10.6, "mean_absolute_difference_in_changes_between_members_as_percent_of_their_mean_size": 9.3}, "HSE06+D3(BJ) against r²SCAN+rVV10": {"on_each_member's_sign": {"agree": 3, "disagree": 0}, "on_each_pair's_order": {"agree": 2, "disagree": 0, "too_close_to_tell": 1}, "mean_difference": 0.0667, "mean_absolute_difference_as_percent_of_the_mean_size": 12.4, "mean_absolute_difference_in_changes_between_members_as_percent_of_their_mean_size": 3.2}}}, {"quantity": "binding of the last atom, against a lone adatom, in eV", "methods_and_checks": ["Slab DFT in our DFT code, on the lowest flat and heaped clusters that a search with learned potentials and DFT found. Each semilocal method relaxed those, and any hybrid's or VASP's values are single points. A positive binding is a gain. One that breaks or much stretches a bond of the slab counts as reacted, and is used only where no other was found, or where most clusters react. A cluster is heaped if an atom sits on top of others, or stands over 1.2 Å above one and clearly further from the slab, so an upright one counts. Any other is called flat, and can be tilted, puckered or even three-dimensional. Either may be a saddle. This method missed our own marks against measurements. In r²SCAN+rVV10, dimers' binding on metals had a median error of 47% (0.09 eV; always guessing the measured median gives 34%), too strong in 6 of 14, with the right sign in 10 of 11 changes over 0.1 eV. Lone atoms' binding, nearly all on metals, had a median error of 26% (0.53 eV; always guessing the measured median gives 15%), too strong in 21 of 26, with the right sign in 48 of 62 changes over 0.1 eV. Whether the flat cluster of six is the lower gave the observed wetting in 50 of 59 pairs, and wrongly said 'wets' in 9 and 'does not wet' in 0, while guessing that metals alone are wetted gets 50. No nitride, silica or passivated face was among these. The search can miss a form's lowest cluster, and the slab, its mesh or a sheet's cell can be too small. A search of twice the effort from another seed, on 25 random pairs whose surface mostly stays intact, ended over 0.1 eV lower for 8 of 129 structures and as much higher for 1 (by at most 1.2 eV, or 11% of that one's binding against free atoms). It found 6 forms that the first hadn't, and missed 3. With a denser mesh (and a metal one layer thicker) or a wider sheet, the binding per atom of 12 clusters of four against free atoms moved by at most 0.09 eV (2%). Heaped less flat moved by at most 0.11 eV (10% of its mean size), but for one case whose new search missed the lowest heap, by 2.0 eV."], "members": [{"member": "2 atoms", "note": "Its own record lists doubts.", "r²SCAN+rVV10": 1.64, "PBEsol": 1.8, "rev-vdW-DF2": 1.76, "HSE06+D3(BJ)": 1.7}, {"member": "3 atoms", "note": "Its flat form's atoms differ in height by 1.4 Å, so that form isn't a level layer. Its own record lists doubts.", "r²SCAN+rVV10": 2.14, "PBEsol": 2.47, "rev-vdW-DF2": 2.35}, {"member": "4 atoms", "note": "Its own record lists doubts.", "r²SCAN+rVV10": 3.08, "PBEsol": 3.39, "rev-vdW-DF2": 2.99}, {"member": "5 atoms", "note": "Its flat form's atoms differ in height by 1.9 Å, so that form isn't a level layer. Its own record lists doubts.", "r²SCAN+rVV10": 2.31, "PBEsol": 2.55, "rev-vdW-DF2": 2.35}, {"member": "6 atoms", "note": "Its flat form's atoms differ in height by 1.8 Å, so that form isn't a level layer. Its own record lists doubts.", "r²SCAN+rVV10": 2.87, "PBEsol": 3.12, "rev-vdW-DF2": 2.85}], "agreement": {"margin": 0.05, "all methods": {"on_each_member's_sign": {"agree": 5, "disagree": 0}, "on_each_pair's_order": {"agree": 9, "disagree": 0, "too_close_to_tell": 1}}, "PBEsol against r²SCAN+rVV10": {"on_each_member's_sign": {"agree": 5, "disagree": 0}, "on_each_pair's_order": {"agree": 10, "disagree": 0}, "mean_difference": 0.258, "mean_absolute_difference_as_percent_of_the_mean_size": 10.7, "mean_absolute_difference_in_changes_between_members_as_percent_of_their_mean_size": 11.4}, "rev-vdW-DF2 against r²SCAN+rVV10": {"on_each_member's_sign": {"agree": 5, "disagree": 0}, "on_each_pair's_order": {"agree": 9, "disagree": 0, "too_close_to_tell": 1}, "mean_difference": 0.052, "mean_absolute_difference_as_percent_of_the_mean_size": 4.0, "mean_absolute_difference_in_changes_between_members_as_percent_of_their_mean_size": 20.5}}}]}